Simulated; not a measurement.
{"formula": "Y2Ni3P4", "space_group": "P-4m2", "property": "Bader charges", "method": {"name": "r²SCAN, with Bader's analysis of the density", "program": "our DFT code", "known_error": "In our tests on over 100 crystals, our DFT code's and VASP's mean charges of an element differed by 0.01 e in the median, and by about 0.3 e at most, in perchlorates, where our DFT code's match a calculation with all the electrons."}, "notes": ["Sites are numbered by element in the order of the structure's list, and are given only where an element's atoms differ by 0.05 e or more.", "A Bader charge is not an oxidation state: in a salt it's usually smaller, and in an alloy it also counts how the atoms share the space.", "Our own script averages the atoms' charges, and gives any maximum of the density on a bond between two like atoms of a non-metal or metalloid to those atoms.", "Electrons between the atoms, as in an electride, count as an atom's unless the density has a maximum there."], "values": {"mean_charges_e": {"Y": 1.76, "Ni": -0.09, "P": -0.81}, "charges_of_unlike_sites_e": {"Ni1": -0.05, "Ni2": -0.03, "Ni3": -0.19, "P1": -0.87, "P2": -0.75}, "mean_basin_volumes_Å3": {"Y": 14.0, "Ni": 11.9, "P": 18.1}}, "structure": {"cell": {"a": 3.85, "c": 9.174}, "sites": [["Y", "2g", 0, 0.5, 0.2618], ["Ni", "1a", 0, 0, 0], ["Ni", "1b", 0.5, 0.5, 0], ["Ni", "1c", 0.5, 0.5, 0.5], ["P", "2g", 0, 0.5, 0.623], ["P", "2g", 0, 0.5, 0.8727]], "relaxed_in": "r²SCAN", "starting_structure": "a guess, made by putting other elements into another crystal's structure, and relaxing or resizing it with learned potentials"}, "ground_state": {"method": "r²SCAN", "program": "our DFT code", "energy_above_hull_meV_per_atom": 2, "magnetic_order": "none"}, "run_times": {"this_property": ["Our DFT code, r²SCAN single point with Bader charges (9 atoms, 648 k-points): 31 s on 4 vCPUs (AMD EPYC)."]}}